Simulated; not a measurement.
{"formula": "FrNpSe2", "space_group": "P6_3/mmc", "property": "orbital make-up of the electronic states", "method": {"name": "r²SCAN+rVV10, with Löwdin's projections of the states", "program": "our DFT code", "known_error": "In our tests on 61 crystals, our DFT code and VASP agreed within 0.05 eV on a centre and 1 point on a share nine times in ten, but another choice of orbitals often changes a share by 10 to 60% of itself, and typically moves a centre by 0.1 eV, or by 0.3 for an early metal's d and 0.7 for a metal's p."}, "notes": ["Our DFT code projects the states on free atoms' orbitals, made orthogonal by Löwdin's method, and our own script averages over energy, so counts and shares are approximate.", "A shell's centre is the mean energy of the middle 80% of its filled states, over all its element's atoms, and its marks are the means around their 10% and 90% points. Its count includes its share of the bonds, so a formally empty shell has one too.", "Energies are from the valence-band top, and states are counted down to −12 eV, or −17 for Np 6d and Se 4p. A shell may have gaps between its marks, so its centre is a mean and needn't be a level. Weight in a distant band can pull a mark far out, and the centre too.", "In reality the 5f states of Np are much changed by spin–orbit coupling and by correlation, which are left out, so their figures are only a rough guide.", "The shares of the highest filled and the lowest empty state are means over any states that are degenerate with them. Those within 0.3 eV can differ, since a flatter band nearby can outweigh that state.", "The rest of the states lies in shells that aren't named, such as most elements' outer s, or in no orbital, as between the atoms. Most metals' empty p shells aren't projected on, so their neighbours' counts and shares take in part of that weight.", "The d shell of Np is wide enough to take in part of the neighbours' states, so its weight in the filled states can be too high.", "These states are calculated without spin–orbit coupling, which would split Se 4p, and could mix or swap the make-up of the band edges.", "The remaining notes are on the crystal's structure and ground state.", "Nearly all the compounds of Fr from which the hull is built are copies of like elements' compounds, so a missing competing phase is likelier than usual.", "A partly filled 5f shell has several states in r²SCAN, and a calculation can end in one that is up to 0.1 eV per atom above the lowest, with another gap and another ranking of the magnetic orders.", "The ground state's moments on neptunium are the spins alone, without the orbital moments that spin–orbit coupling brings. The real moments on neptunium, and their order, may be quite different, or they may vanish.", "r²SCAN puts the filled 5f levels of neptunium too high and the empty ones too low, so the real gap may be much wider than r²SCAN's.", "The ground state's two gaps alone don't show whether spin–orbit coupling has inverted the bands.", "With spin–orbit coupling a gap in r²SCAN+rVV10 is usually too narrow, unless the bands are inverted, so it needn't be nearer the real one than the gap without.", "r²SCAN+rVV10 can choose the wrong magnetic order, or give one to a crystal that really has none."], "caution": "The crystal's structure or ground state is in some doubt; see the notes after the results.", "values": {"filled_shells": {"Np 6d": {"electrons_per_atom": 1.9, "centre_eV": null, "lower_mark_eV": null, "upper_mark_eV": -2.2}, "Np 5f": {"electrons_per_atom": 4.2, "centre_eV": -0.67, "lower_mark_eV": -1.8, "upper_mark_eV": -0.3}, "Se 4p": {"electrons_per_atom": 4.8, "centre_eV": -2.8, "lower_mark_eV": -3.9, "upper_mark_eV": -2.0}}, "shares_within_0.3_eV_of_the_valence_band_top_percent": {"Np 5f": 78, "Se 4p": 16, "Np 6d": 3, "the rest": 3}, "shares_within_0.3_eV_of_the_conduction_band_bottom_percent": {"Np 6d": 57, "Np 5f": 14, "Se 4p": 6, "the rest": 22}, "shares_of_the_highest_filled_state_percent": {"Np 5f": 72, "Se 4p": 24, "the rest": 4}, "shares_of_the_lowest_empty_state_percent": {"Np 6d": 67, "Se 4p": 6, "the rest": 27}}, "structure": {"cell": {"a": 4.349, "c": 16.968}, "sites": [["Fr", "2c", "1/3", "2/3", 0.25], ["Np", "2a", 0, 0, 0], ["Se", "4f", "1/3", "2/3", 0.5933]], "relaxed_in": "r²SCAN+rVV10", "starting_structure": "a guess, made by putting other elements into another crystal's structure, with its cell estimated from like compounds, by learned potentials and a fit to DFT's volumes"}, "ground_state": {"method": "r²SCAN+rVV10", "program": "our DFT code", "energy_above_hull_meV_per_atom": 0, "magnetic_order": "antiferromagnetic"}, "notes_on_the_results": {"notes": ["Part of Np 6d lies far down, among the s bands, which pull its lower mark down to −12.9 eV, and can pull its centre too, which comes out at −4.20 eV, so neither is given as a value.", "The remaining notes are on the crystal's structure and ground state.", "A distortion to a lower symmetry shifts atoms by up to 0.01 Å, which is averaged out in the structure that is given."]}, "run_times": {"this_property": ["Our DFT code, r²SCAN+rVV10 single point with density of states (8 atoms, 192 k-points, 900-point k-mesh for the density of states, spin-polarised): 3.9 min on 16 vCPUs (Intel Xeon)."]}}